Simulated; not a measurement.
{"formula": "BaGdF5", "space_group": "C2/c", "property": "magnetic ordering temperature, exchange couplings and magnons", "method": {"name": "r²SCAN fit to collinear orders' energies, with a classical Monte Carlo", "program": "The DFT code and UppASD 6.0.2", "known_error": "Our tests had too few crystals with such spins to give its error."}, "notes": ["These values belong to the calculated collinear order, which may well not be the real one, and another order would have others.", "The couplings are from the energies of collinear orders, with the relaxed crystal held. 15 runs were made, in cells of up to 28 atoms. The k-meshes have 20 to 40 points.", "The model leaves out anisotropy, which can hold a collinear order against a small gain.", "The Curie–Weiss temperature is much rougher than an ordering temperature, and can have the wrong sign where couplings compete.", "A coupling's neighbours are the number of such pairs that an atom of its first site has, on average.", "With the same couplings, quantum spins S would have mean-field and Curie–Weiss temperatures (S + 1)/S times as large as these classical ones.", "The model leaves out the spins' dipolar energy, which matters where they order at a few kelvin.", "The remaining notes are on the crystal's structure and ground state.", "The gap of a halide in r²SCAN is typically 25 to 35% too narrow, by our tests.", "r²SCAN can choose the wrong magnetic order, or give one to a crystal that really has none."], "caution": "Some of these results are doubtful; see the notes after them.", "values": {"curie_temperature_K": null, "mean_field_temperature_K": null, "curie_weiss_temperature_K": -0.22, "model_keeps_the_order": false, "magnon_bandwidth_meV": null, "mean_spins_with_what_they_induce_μB": {"Gd": 7.0}, "chief_couplings": [{"pair": "Gd–Gd", "distance_Å": 3.84, "neighbours": 2, "J_meV": 0.01}, {"pair": "Gd–Gd", "distance_Å": 4.45, "neighbours": 2, "J_meV": -0.04}, {"pair": "Gd–Gd", "distance_Å": 5.77, "neighbours": 2, "J_meV": 0.0}, {"pair": "Gd–Gd", "distance_Å": 5.93, "neighbours": 2, "J_meV": 0.0}, {"pair": "Gd–Gd", "distance_Å": 6.78, "neighbours": 2, "J_meV": 0.0}, {"pair": "Gd–Gd", "distance_Å": 6.87, "neighbours": 2, "J_meV": 0.0}, {"pair": "Gd–Gd", "distance_Å": 7.24, "neighbours": 2, "J_meV": 0.0}]}, "structure": {"cell": {"a": 4.453, "b": 16.323, "c": 5.929, "beta": 92.72}, "sites": [["Ba", "4e", 0, 0.1738, 0.25], ["Gd", "4e", 0, 0.4255, 0.25], ["F", "4e", 0, 0.8798, 0.25], ["F", "8f", 0.0107, 0.3145, 0.008], ["F", "8f", 0.2291, 0.4642, 0.5956]], "relaxed_in": "r²SCAN", "starting_structure": "a guess, made by putting other elements into another crystal's structure, and relaxing or resizing it with learned potentials"}, "ground_state": {"method": "r²SCAN", "program": "dft", "energy_above_hull_meV_per_atom": 0, "magnetic_order": "ferromagnetic", "kind_of_order_is_decided_in_this_method": false}, "notes_on_the_results": {"notes": ["They are fitted to E = −Σ J e·e over pairs of unit vectors, so a positive J favours parallel spins. There are 7 couplings, out to 7.2 Å, which take in those of longer bonds. The fit has no separate term for one bond within that reach, at 5.98 Å, so its coupling is either missing or taken in by others. The fit misses the energies by 0.00 meV per spin, where those energies span 0.08 meV per spin. One of the orders lies 0.07 meV per spin below the calculated order.", "All of one atom's couplings add up to: Gd −0.06 meV.", "Cooled in UppASD, the model ends in a spiral or canted state, 0.07 meV per spin below this order. In that state the Gd–Gd pairs at 4.45 Å that are parallel in this order have a mean cosine of −1.00, and the Gd–Gd pairs at 5.77 Å that are parallel in this order have a mean cosine of −1.00.", "In a classical Monte Carlo (UppASD) the cooled state orders at 0.12 K, against 0.34 K in mean field. Since that state isn't the collinear order that was calculated, neither of its temperatures is given as a value. In one direction its order has next to no stiffness, since its layers or chains are hardly coupled or since couplings cancel, and a lone layer or chain of such spins never quite orders. So the Monte Carlo's figure is only an estimate: the temperature at which the order spreads across the finite sample that was simulated, or across one of its layers. Whether and where the real crystal orders would depend on its anisotropy and on quantum fluctuations, which are left out.", "The remaining notes are on the crystal's structure and ground state.", "The magnetic order is undecided, since the lowest states are too close to rank with confidence.", "The gap depends on the order: in r²SCAN and on the same k-points, another state, with opposed spins and no net moment, has a gap that is 0.09 eV wider."]}, "run_times": {"this_property": ["r²SCAN single point, 5 runs (spin-polarised): from 23 s (14 atoms, 40 k-points) to 55 s (28 atoms, 20 k-points) on 4 vCPUs (Intel Xeon), summing to 3.2 min.", "r²SCAN single point, 10 runs (28 atoms, spin-polarised): from 21 s to 47 s (both of those: 36 k-points) on 16 vCPUs, summing to 4.9 min.", "UppASD, classical Heisenberg Monte Carlo temperature scan with the model's ground state (2 spins and 14 couplings per cell, supercells of some thousands of spins): 37 s on 16 vCPUs (AMD EPYC).", "Together these used 1.7 vCPU-hours."]}}